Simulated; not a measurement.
{"material": "Cmc2₁ BaMgF₄(010) on R3c BiFeO₃(11-20)", "family": "junctions of semiconductors and insulators", "design": {"substrate": "BiFeO3", "film": "BaMgF4", "fit": 1}, "method": "One abrupt interface between two stoichiometric slabs in vacuum, at 0 K, with the film strained to the substrate. Indices are on the axes of each space group's standard setting. Each crystal was relaxed beforehand in r²SCAN+rVV10 in VASP. The learned potential PET-MAD ranked its faces and endings, and with D3 chose the arrangement, and but for magnetic metals and some other magnets set the film's thinning and inner displacements and each slab's far face, which DFT holds as they are. r²SCAN+rVV10 in our DFT code (PAW, 480 eV, dipole correction) relaxed up to 6 Å on each side of the interface, and the same atoms of each slab alone, for up to three pairs of endings. The values are those of the pair with the highest work of separation less the cost of its two cuts, which is the potential's less what the bare slabs gain in DFT. Band edges are those of the unstrained bulk crystals in HSE06, plus any spin–orbit shift from r²SCAN in VASP, lined up by the atoms' potentials in each slab's middle, and followed to the interface along any field there.", "check_against_measurements": {"summary": "The valence offsets were compared with published measurements on 103 pairs, whatever face was measured, and the conduction offsets on 40, many of them derived from measured gaps. They were 0.91 and 0.93 eV off (root mean square). Half of the valence offsets were within 0.38 eV, but 19 missed by over 1 eV, and the worst by 3.9 eV. Sorted afterwards, those with a face that is said to be made neutral by a partly filled plane, or with a warning of a field, did no better than predicting no change, and those with a gap of over 6 eV were about 1.2 eV off. The work and the dipole are unchecked. About a fifth of the library was added after this comparison: most of its magnets, ordered alloys and semimetals, every crystal of over 24 atoms, and those with Pr, Nd or a noble gas.", "properties": {"valence offset": {"bar": "missed, with a mean error in a change of 0.92 eV, against a bar of 0.35 and 1.76 for predicting no change", "least_change_taken_as_resolved": "0.95 eV"}, "conduction offset": {"bar": "missed, with a mean error in a change of 0.70 eV, against a bar of 0.35 and 1.42 for predicting no change", "least_change_taken_as_resolved": "0.95 eV"}}}, "known_limit": "Our DFT code often warns that a k-mesh, which is shifted off Γ, lacks the crystal's symmetry. For 107 bulk crystals with that warning, the HSE06 gaps were within 0.1 eV of VASP's. Its effect on the slabs is untested.", "warnings": ["HSE06 can miss a magnet's gap by over 1 eV. It makes those of iron(III)'s and chromium(III)'s oxides too wide, and those of manganese(II)'s compounds too narrow.", "Nothing tests how far the two crystals would react in time, or whether this interface could be grown. Other faces, endings or oxygen contents can give very different values."], "caution": "Some of these results are doubtful; see the notes after them.", "substrate": {"formula": "BiFeO3", "space_group": "R3c", "lattice_lengths_A": [5.558, 5.558, 13.717], "face": "(11-20)", "cells_in_the_ending": 1, "outer_planes_before_relaxing": "O₂, O at 0.9 Å, Bi₂Fe₂ at 1.3 Å, O at 1.7 Å (the cut goes through a plane of O₃, and leaves it partly filled, with O₂)", "on_the_relaxed_bare_face": "each element's outermost atom lies at a depth of 0.0 Å for O, 0.7 Å for Bi and 1.3 Å for Fe", "space_group_note": "The group is that without the spins. The cell was relaxed in a magnetic order of lower symmetry.", "hse06_gap_eV": 3.38, "r2scan_rvv10_gap_without_spin_orbit_coupling_eV": 1.89, "spin_orbit_coupling_included": false, "bare_ionisation_energy_eV": 6.34, "bare_electron_affinity_eV": 2.96}, "film": {"formula": "BaMgF4", "space_group": "Cmc2_1", "lattice_lengths_A": [4.108, 14.245, 5.765], "face": "(010)", "cells_in_the_ending": 1, "outer_planes_before_relaxing": "F, F at 0.4 Å, Ba at 0.7 Å, MgF at 1.6 Å", "on_the_relaxed_bare_face": "each element's outermost atom lies at a depth of 0.0 Å for F, 0.9 Å for Ba and 1.4 Å for Mg", "note": "The lattice lengths are the unstrained crystal's, and the bare levels the strained film's.", "hse06_gap_eV": 9.46, "r2scan_rvv10_gap_without_spin_orbit_coupling_eV": 8.11, "spin_orbit_coupling_included": true, "bare_ionisation_energy_eV": 10.45, "bare_electron_affinity_eV": 0.98}, "fit": "2 cells of BaMgF₄(010) on 1 of BiFeO₃(11-20), with [001] along [1-10-1], in 44.0 Å² and 142 atoms; the film is strained by −3.0% and −4.2% in the plane and +2.9% along its normal", "values": {"valence_offset_eV": -3.89, "conduction_offset_eV": 2.19, "work_of_separation_J_per_m2": 0.75, "shortest_distance_across_A": 2.35, "interface_dipole_eV": 0.21, "alignment": "straddling (type I), with the lower conduction edge in BiFeO₃ and the higher valence edge in BiFeO₃"}, "standard_errors": {"work_of_separation_J_per_m2": 0.03, "valence_offset_eV": 0.13, "conduction_offset_eV": 0.13, "interface_dipole_eV": 0.33, "shortest_distance_across_A": 0.07}, "definitions": {"valence_offset_eV": "The film's valence edge less the substrate's.", "conduction_offset_eV": "The film's conduction edge less the substrate's.", "work_of_separation_J_per_m2": "The energy to part the interface into two relaxed slabs, with the film still strained.", "shortest_distance_across_A": "The shortest distance between an atom of the substrate and one of the film.", "interface_dipole_eV": "How far joining raises the film's levels against the substrate's, from where a common vacuum level puts them.", "standard_errors": "Rough allowances for tied endings, a field in a slab, charge in r²SCAN's bands or a semimetal's gap on the k-mesh. They aren't statistical, and leave out the method's own error."}, "search": ["the learned potential PET-MAD, with D3's dispersion, relaxed 48 placings of 3 pairs of endings, and has a work of separation of 0.85 J/m² for this one", "BiFeO₃ ends, before relaxing and in one cell of its face, in O₂, O at 0.9 Å, Bi₂Fe₂ at 1.3 Å, O at 1.7 Å (the cut goes through a plane of O₃, and leaves it partly filled, with O₂)", "BaMgF₄ ends, before relaxing and in one cell of its face, in F, F at 0.4 Å, Ba at 0.7 Å, MgF at 1.6 Å", "the potential has no spin, and was given Ga in place of Fe"], "other_endings": ["in the same DFT with BiFeO₃ ending in O, O at 0.4 Å, O at 1.3 Å, Bi₂Fe₂ at 1.7 Å (the cut goes through a plane of O₂, and leaves it partly filled, with O), which ranks 0.04 J/m² behind: valence offset −3.62 eV, conduction offset +2.46 eV, dipole −0.44 eV and work of separation 0.81 J/m², with a bare ionisation energy of 7.26 eV for BiFeO₃ and F–Bi nearest across (its joined cell's furthest atom, of Bi, moved 0.84 Å)", "in the same DFT with BiFeO₃ ending in O, O at 0.4 Å, O at 1.1 Å, Bi₂Fe₂ at 1.5 Å (the cut goes through a plane of O₃, and leaves it partly filled, with O), which ranks 0.10 J/m² behind: valence offset −3.83 eV, conduction offset +2.26 eV, dipole −0.71 eV and work of separation 0.77 J/m², with a bare ionisation energy of 7.32 eV for BiFeO₃ and F–Bi nearest across (its joined cell's furthest atom, of Bi, moved 0.52 Å)", "another pair of endings ties with the first, in this ranking or in the potential's alone, so its values could have come first"], "bonding": "shortest distance across 2.35 Å (F–Bi, the film's atom first); contacts within 1.17 times their covalent radii and 0.7 Å of both atoms' shortest: F–Bi 2.3 per nm² at 2.35 Å, Ba–O 4.5 per nm² at 2.60–2.65 Å", "magnetism": ["bulk BiFeO₃ is antiferromagnetic, with 4.0 µB on Fe, which came lowest from 6 collinear starts in VASP's r²SCAN before it was relaxed, by 89 meV for each magnetic atom; longer and non-collinear orders weren't tried, and the real crystal's may differ", "in our DFT code's spheres, which differ from VASP's, its magnetic atoms nearest the interface have 3.4 to 3.6 µB on Fe, against 3.5 to 3.6 µB on Fe at the bare face; inside the slab they have 3.7 to 3.8 µB on Fe", "BiFeO₃'s cells are counted as magnetic ones, and its slab's moments needn't cancel", "BiFeO₃'s edges leave out spin–orbit coupling", "with spins started as in the bulk, the joined cell has 0.0 µB, and its parts 0.0"], "moments_of_the_structures_atoms_bohr_magnetons": [-0.19, 0.23, -0.17, -0.0, -0.0, 3.45, -3.48, 0.03, 0.17, 0.08, 0.02, -0.05, -0.08, -0.0, 0.0, 3.66, -3.72, 0.06, 0.07, 0.04, -0.07, -0.06, -0.06, -0.0, -0.0, 3.74, -3.74, 0.06, 0.06, 0.06, -0.07, -0.06, -0.07, -0.0, 0.0, 3.74, -3.74, 0.06, 0.07, 0.06, -0.07, -0.06, -0.06, -0.0, 0.0, 3.74, -3.75, 0.07, 0.04, 0.06, -0.06, -0.08, -0.07, -0.0, 0.0, 3.68, -3.75, 0.06, 0.07, -0.04, -0.09, -0.09, 0.05, 0.0, -0.0, 3.58, -3.45, 0.11, -0.2, 0.18, 0.0, 0.0, 0.0, 0.0, -0.0, -0.0, 0.0, 0.0, -0.0, 0.0, 0.0, 0.0, -0.0, -0.0, -0.0, -0.0, 0.0, 0.0, 0.0, -0.0, 0.0, -0.0, 0.0, 0.0, 0.0, -0.0, 0.0, 0.0, 0.0, -0.0, -0.0, 0.0, -0.0, -0.0, -0.0, 0.0, -0.0, 0.0, -0.0, 0.0, 0.0, 0.0, 0.0, -0.0, -0.0, -0.0, -0.0, -0.0, 0.0, -0.0, 0.0, 0.0, -0.0, -0.0, -0.0, 0.0, 0.0, -0.0, -0.0, 0.0, -0.0, 0.0, -0.0, 0.0, -0.0, 0.0, 0.0, 0.0, -0.0, 0.0, -0.0, -0.0], "structure": {"cell_A": [[5.586, 0.0, 0.0], [0.056, 7.88, 0.0], [0.0, 0.0, 56.0]], "symbols": "O O O Bi Bi Fe Fe O O O O O O Bi Bi Fe Fe O O O O O O Bi Bi Fe Fe O O O O O O Bi Bi Fe Fe O O O O O O Bi Bi Fe Fe O O O O O O Bi Bi Fe Fe O O O O O O Bi Bi Fe Fe O O O F F Ba Mg F F F F Mg Ba F F F F Ba Mg F F F F Mg Ba F F F F Ba Mg F F F F Mg Ba F F F F Ba Mg F F F F Mg Ba F F F F Ba Mg F F F F Mg Ba F F F F Ba Mg F F F F Mg Ba F F", "substrate_atoms": 70, "positions_from_the_learned_potential_A": [[3.67, 6.38, 7.67], [1.52, 2.33, 7.51], [0.54, 4.79, 7.99], [2.46, 4.11, 8.36], [2.62, 0.01, 8.8], [0.3, 2.05, 8.8], [5.26, 6.23, 8.57], [0.27, 0.14, 8.79], [2.01, 6.15, 9.94], [4.52, 2.69, 9.84], [1.66, 2.66, 10.16], [4.8, 6.05, 10.4], [3.37, 0.37, 11.04], [0.06, 7.84, 11.46], [0.07, 3.96, 11.42], [3.12, 6.07, 11.45], [3.11, 2.25, 11.39], [3.37, 4.19, 11.81], [4.91, 2.11, 12.54], [1.76, 6.56, 12.74], [4.55, 6.59, 12.92], [2.11, 2.11, 13.07], [0.61, 4.24, 13.81], [2.86, 3.97, 14.19], [2.83, 0.03, 14.19], [0.33, 2.19, 14.19], [0.36, 6.13, 14.19], [0.58, 0.3, 14.58], [2.14, 6.05, 15.32], [4.52, 2.65, 15.46], [1.73, 2.65, 15.7], [4.93, 6.05, 15.85], [3.37, 0.3, 16.59], [0.04, 0.03, 16.97], [0.07, 3.97, 16.97], [3.15, 6.13, 16.97], [3.13, 2.19, 16.97], [3.4, 4.24, 17.36], [4.9, 2.11, 18.1], [1.76, 6.59, 18.24], [4.55, 6.59, 18.48], [2.11, 2.11, 18.63], [0.61, 4.24, 19.37], [2.86, 3.97, 19.75], [2.83, 0.03, 19.75], [0.33, 2.19, 19.75], [0.36, 6.13, 19.75], [0.58, 0.3, 20.13], [2.14, 6.05, 20.88], [4.54, 2.64, 21.03], [1.73, 2.64, 21.22], [4.91, 6.02, 21.37], [3.32, 0.31, 22.08], [5.57, 0.05, 22.45], [5.58, 3.98, 22.44], [3.07, 6.15, 22.6], [3.09, 2.19, 22.53], [3.4, 4.24, 22.93], [4.86, 2.07, 23.6], [1.57, 6.5, 23.71], [4.38, 6.73, 23.99], [2.09, 2.05, 24.12], [0.21, 4.25, 25.11], [2.51, 3.71, 25.54], [2.45, 0.39, 25.79], [5.33, 2.42, 25.34], [0.21, 6.08, 24.95], [1.19, 2.11, 26.43], [0.73, 7.07, 26.35], [3.85, 2.23, 26.37], [4.96, 4.35, 48.49], [2.13, 4.36, 48.23], [3.54, 2.39, 47.61], [0.65, 4.35, 47.04], [0.66, 2.38, 46.88], [4.61, 4.35, 45.91], [1.79, 4.35, 45.41], [3.43, 2.38, 44.48], [3.44, 4.35, 44.37], [0.79, 2.39, 43.52], [4.88, 4.36, 43.13], [2.3, 4.35, 42.79], [5.08, 2.38, 41.2], [2.09, 6.33, 40.86], [3.59, 4.36, 40.47], [0.63, 2.39, 39.6], [0.65, 4.36, 39.5], [4.5, 2.38, 38.65], [1.71, 2.39, 38.0], [3.44, 4.35, 37.15], [3.42, 2.38, 37.05], [0.8, 4.36, 36.19], [4.86, 2.39, 35.8], [2.31, 6.32, 35.46], [5.09, 4.35, 33.86], [2.08, 4.36, 33.53], [3.58, 2.39, 33.14], [0.65, 4.36, 32.27], [0.65, 2.38, 32.15], [4.58, 4.35, 31.21], [1.78, 4.38, 30.68], [3.45, 6.32, 29.74], [3.42, 4.35, 29.6], [0.73, 6.33, 28.91], [4.86, 4.36, 28.34], [2.2, 4.33, 28.03], [4.93, 0.41, 48.49], [2.1, 0.42, 48.23], [3.57, 6.33, 47.61], [0.63, 0.41, 47.04], [0.69, 6.32, 46.88], [4.58, 0.41, 45.91], [1.76, 0.41, 45.41], [3.46, 6.32, 44.48], [3.42, 0.41, 44.37], [0.82, 6.33, 43.52], [4.85, 0.42, 43.13], [2.27, 0.41, 42.79], [5.11, 6.32, 41.2], [2.07, 2.39, 40.86], [3.57, 0.42, 40.47], [0.66, 6.33, 39.6], [0.62, 0.42, 39.5], [4.53, 6.32, 38.65], [1.74, 6.33, 38.0], [3.41, 0.41, 37.15], [3.45, 6.32, 37.05], [0.77, 0.42, 36.19], [4.89, 6.33, 35.8], [2.29, 2.38, 35.46], [5.07, 0.41, 33.86], [2.05, 0.42, 33.53], [3.6, 6.32, 33.14], [0.61, 0.41, 32.29], [0.65, 6.32, 32.19], [4.5, 0.41, 31.32], [1.71, 0.38, 30.7], [3.39, 2.39, 29.81], [3.4, 0.41, 29.71], [0.68, 2.4, 29.06], [4.87, 0.44, 28.54], [2.28, 0.39, 28.14]], "relaxed_positions_A": [[3.67, 6.38, 7.67], [1.52, 2.33, 7.51], [0.54, 4.79, 7.99], [2.46, 4.11, 8.36], [2.62, 0.01, 8.8], [0.3, 2.05, 8.8], [5.26, 6.23, 8.57], [0.27, 0.14, 8.79], [2.01, 6.15, 9.94], [4.52, 2.69, 9.84], [1.66, 2.66, 10.16], [4.8, 6.05, 10.4], [3.37, 0.37, 11.04], [0.06, 7.84, 11.46], [0.07, 3.96, 11.42], [3.12, 6.07, 11.45], [3.11, 2.25, 11.39], [3.37, 4.19, 11.81], [4.91, 2.11, 12.54], [1.76, 6.56, 12.74], [4.55, 6.59, 12.92], [2.11, 2.11, 13.07], [0.61, 4.24, 13.81], [2.86, 3.97, 14.19], [2.83, 0.03, 14.19], [0.33, 2.19, 14.19], [0.36, 6.13, 14.19], [0.58, 0.3, 14.58], [2.14, 6.05, 15.32], [4.52, 2.65, 15.46], [1.73, 2.65, 15.7], [4.93, 6.05, 15.85], [3.37, 0.3, 16.59], [0.04, 0.03, 16.97], [0.07, 3.97, 16.97], [3.15, 6.13, 16.97], [3.13, 2.19, 16.97], [3.4, 4.24, 17.36], [4.9, 2.11, 18.1], [1.76, 6.59, 18.24], [4.55, 6.59, 18.48], [2.11, 2.11, 18.63], [0.61, 4.24, 19.37], [2.86, 3.97, 19.75], [2.83, 0.03, 19.75], [0.33, 2.19, 19.75], [0.36, 6.13, 19.75], [0.58, 0.3, 20.13], [2.14, 6.05, 20.88], [4.51, 2.69, 21.02], [1.72, 2.67, 21.25], [4.9, 5.99, 21.4], [3.32, 0.32, 22.06], [5.54, 0.05, 22.46], [5.56, 4.01, 22.44], [3.06, 6.15, 22.64], [3.07, 2.19, 22.56], [3.38, 4.24, 23.02], [4.84, 2.02, 23.58], [1.57, 6.5, 23.75], [4.38, 6.77, 24.03], [2.03, 2.02, 24.19], [0.2, 4.23, 25.12], [2.6, 3.7, 25.58], [2.52, 0.41, 25.85], [5.48, 2.38, 25.29], [0.22, 6.09, 24.99], [1.31, 2.13, 26.55], [0.78, 7.1, 26.39], [3.96, 2.21, 26.33], [4.96, 4.35, 48.51], [2.13, 4.36, 48.26], [3.54, 2.39, 47.63], [0.65, 4.35, 47.06], [0.65, 2.38, 46.91], [4.61, 4.35, 45.93], [1.78, 4.35, 45.43], [3.42, 2.38, 44.51], [3.44, 4.35, 44.4], [0.78, 2.39, 43.54], [4.87, 4.36, 43.15], [2.3, 4.35, 42.81], [5.08, 2.38, 41.22], [2.09, 6.33, 40.88], [3.59, 4.36, 40.49], [0.63, 2.39, 39.63], [0.64, 4.36, 39.53], [4.5, 2.39, 38.68], [1.71, 2.39, 38.02], [3.44, 4.35, 37.17], [3.42, 2.38, 37.07], [0.8, 4.36, 36.21], [4.86, 2.39, 35.82], [2.31, 6.32, 35.48], [5.09, 4.35, 33.89], [2.08, 4.36, 33.55], [3.57, 2.39, 33.14], [0.65, 4.36, 32.29], [0.65, 2.39, 32.19], [4.56, 4.35, 31.26], [1.76, 4.38, 30.7], [3.46, 6.32, 29.81], [3.42, 4.36, 29.63], [0.74, 6.33, 28.92], [4.87, 4.37, 28.39], [2.23, 4.36, 28.04], [4.93, 0.41, 48.51], [2.1, 0.42, 48.26], [3.57, 6.33, 47.63], [0.62, 0.41, 47.06], [0.68, 6.32, 46.91], [4.58, 0.41, 45.93], [1.76, 0.41, 45.43], [3.45, 6.32, 44.51], [3.41, 0.41, 44.4], [0.81, 6.33, 43.54], [4.84, 0.42, 43.15], [2.27, 0.41, 42.81], [5.1, 6.32, 41.22], [2.06, 2.39, 40.88], [3.56, 0.42, 40.49], [0.66, 6.33, 39.63], [0.62, 0.42, 39.53], [4.53, 6.33, 38.68], [1.74, 6.33, 38.02], [3.41, 0.41, 37.17], [3.45, 6.32, 37.07], [0.77, 0.42, 36.21], [4.89, 6.33, 35.82], [2.28, 2.38, 35.48], [5.06, 0.41, 33.89], [2.05, 0.42, 33.55], [3.6, 6.32, 33.14], [0.61, 0.41, 32.31], [0.65, 6.32, 32.22], [4.48, 0.42, 31.37], [1.71, 0.39, 30.72], [3.39, 2.4, 29.85], [3.41, 0.42, 29.76], [0.69, 2.4, 29.05], [4.88, 0.44, 28.59], [2.31, 0.37, 28.19]], "largest_force_eV_per_A": 0.075}, "notes_on_the_results": {"warnings": ["BiFeO₃'s bare levels, and so the dipole, are those of its partly filled plane, and may be far from a real surface's. So may the line-up, where the crystals hardly bond.", "In the slab of BaMgF₄, the elements' potentials have shifted from the bulk's by amounts that differ by 0.40 eV, and their mean places its edges.", "The joined cell has rearranged, moving an atom of O in BiFeO₃ by 2.1 Å, and another search could end elsewhere.", "Alone, the slab of BiFeO₃ has rearranged, moving an atom of O by 2.6 Å. Its bare levels are that slab's, and the work is measured against it."]}, "run_times": ["structure search with the learned potential PET-MAD and D3 (142 atoms): 551 s on 16 vCPUs (AMD EPYC).", "r²SCAN+rVV10 potentials and edges of a bulk crystal in our DFT code, 2 runs (10 to 12 atoms): 6 to 40 s each on 16 vCPUs (AMD EPYC).", "HSE06 band edges of a bulk crystal in our DFT code, 2 runs (10 to 12 atoms): 13 to 28 s each on 16 vCPUs (AMD EPYC).", "r²SCAN+rVV10 relaxation of a slab in our DFT code, 7 runs (70 to 142 atoms): 67 to 1,352 s each on 16 vCPUs (Intel Xeon).", "r²SCAN+rVV10 single point of a slab in our DFT code, 3 runs (142 atoms): 277 to 381 s each on 60 vCPUs (AMD EPYC, Intel Xeon).", "r²SCAN+rVV10 single point of a slab in our DFT code, 4 runs (70 to 72 atoms): 74 to 184 s each on 16 vCPUs (Intel Xeon)."]}